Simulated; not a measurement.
{"formula": "Fr2Li2P2S6", "space_group": "C2/m", "property": "effective masses", "method": {"name": "r²SCAN+rVV10 without spin–orbit coupling or phonons, as the bare bands' conductivity masses, averaged over each edge's carriers at 300 K", "program": "The DFT code and BoltzTraP2 26.3.1", "known_error": "In our tests against HSE06 with spin–orbit coupling, r²SCAN's mean masses were 8% off for the electrons of 12 semiconductors and 13% off for the holes of nine, which were mostly too light."}, "notes": ["A carrier's mass is the harmonic mean over directions.", "The distance to the next band is the least at one k-point, among the states within 0.1 eV of the edge.", "Coordinates of k are in the reciprocal axes of the conventional cell.", "The remaining notes are on the crystal's structure and ground state.", "Nearly all the compounds of Fr from which the hull is built are copies of like elements' compounds, so a missing competing phase is likelier than usual.", "The gap in r²SCAN+rVV10 is typically 20 to 30% too narrow, by our tests."], "values": {"electron_mass_mₑ": 0.8, "electron_masses_by_direction_mₑ": {"along b": 0.41, "at 4° from the normal to the ab plane": 0.97, "at 4° from a": 3.7}, "electron_density_of_states_mass_mₑ": 1.5, "effective_density_of_conduction_states_at_300_K_per_cm3": 4.8e+19, "conduction_bottom_at": "near k = (0.51, 0, −0.47)", "distance_to_the_next_conduction_band_eV": 0.43, "hole_mass_mₑ": 1.9, "hole_masses_by_direction_mₑ": {"along b": 0.89, "at 4° from the normal to the ab plane": 2.3, "at 4° from a": 25}, "hole_density_of_states_mass_mₑ": 3.7, "effective_density_of_valence_states_at_300_K_per_cm3": 1.7e+20, "valence_top_at": "near k = (0.69, 0, 0.03)", "distance_to_the_next_valence_band_eV": 0.21}, "structure": {"cell": {"a": 12.943, "b": 7.303, "c": 7.127, "beta": 98.52}, "sites": [["Fr", "4i", 0.1669, 0, 0.7429], ["Li", "4g", 0, 0.3108, 0], ["P", "4i", 0.4813, 0, 0.6502], ["S", "4i", 0.3811, 0, 0.1685], ["S", "8j", 0.0963, 0.2638, 0.3166]], "relaxed_in": "r²SCAN+rVV10", "starting_structure": "a guess, made by putting other elements into another crystal's structure, with its cell estimated from like compounds, by learned potentials and a fit to DFT's volumes"}, "ground_state": {"method": "r²SCAN+rVV10", "program": "dft", "energy_above_hull_meV_per_atom": 22, "magnetic_order": "none"}, "run_times": {"this_property": ["r²SCAN+rVV10 single point with band energies, 5 runs (12 atoms, 36 k-points): from 13 s (bands at 53 k-points) to 39 s (bands at 320 k-points) on 16 vCPUs, summing to 2.1 min.", "r²SCAN+rVV10 single point with band energies (12 atoms, 36 k-points, bands at 2 k-points): 27 s on 4 vCPUs (Intel Xeon).", "BoltzTraP2, band interpolation and Boltzmann transport (12 atoms, 6 bands, 556 irreducible k-points): 7 s on 4 vCPUs (AMD EPYC).", "Together these used 37 vCPU-minutes."]}}